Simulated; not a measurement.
{"formula": "La5SiBi2", "space_group": "Pnma", "property": "magnetic ground state among collinear orders", "method": {"name": "r²SCAN+rVV10", "program": "dft", "known_error": "On metals with no moment on V to Ni or in an f shell in our tests, it told rightly whether a magnet has a net moment or is an antiferromagnet in 4 of 7, gave moments to 7 of 18 that have no magnetic order, and made weak magnets' moments several times too large. Its competing phases and elements may have used any of our builds. Put on one zero, their energies agreed within 0.13 meV per atom in nine of ten, but about one magnetic run in fifty ended in another state."}, "notes": ["The moments are spins alone, and a site's is that within a sphere whose radius is about 0.4 of its atom's shortest bond.", "A label such as La1 counts that element's sites, in the structure's order.", "The values with spin–orbit coupling rest on a further run, with no atom moved and the spins started along c. All the others leave it out.", "r²SCAN+rVV10 can give a metal moments that are too large, or that the real one lacks, and can choose the wrong order."], "caution": "Some of these results are doubtful; see the notes after them.", "values": {"magnetic_order": "antiferromagnetic", "kind_of_order_is_decided_in_this_method": false, "net_moment_μB_per_formula_unit": 0.0, "site_moments_μB": {"La1": [0.2, -0.2], "La3": [0.07, -0.07], "La4": [0.22, -0.22]}, "with_spin_orbit": {"sizes_of_spin_moments_μB": {"La": {"from": 0.01, "to": 0.22}}}, "without_it_on_the_same_k_points": {"sizes_of_spin_moments_μB": {"La": {"from": 0.01, "to": 0.22}}}, "list_of_orders": [{"order": "the ground state's order (spins opposed in none of the La4–La4 pairs at 3.56 Å, none of the La1–La4 pairs at 3.80 Å, none of the La1–La1 pairs at 4.89 Å and all of the La1–La4 pairs at 6.25 Å)", "energy_meV_per_magnetic_atom": -0.7}, {"order": "parallel spins", "energy_meV_per_magnetic_atom": 0}, {"order": "spins opposed in all of the La4–La4 pairs at 3.56 Å, none of the La1–La4 pairs at 3.80 Å, none of the La1–La1 pairs at 4.89 Å and half of the La1–La4 pairs at 6.25 Å", "energy_meV_per_magnetic_atom": 1.1}]}, "structure": {"cell": {"a": 12.775, "b": 9.682, "c": 8.436}, "sites": [["La", "4c", 0.0004, 0.25, 0.0359], ["La", "4c", 0.2035, 0.25, 0.6342], ["La", "4c", 0.2894, 0.25, 0.1568], ["La", "8d", 0.0601, 0.5473, 0.3163], ["Si", "4c", 0.022, 0.25, 0.4086], ["Bi", "8d", 0.1749, 0.0075, 0.927]], "relaxed_in": "r²SCAN+rVV10", "starting_structure": "a guess, made by putting other elements into another crystal's structure, and relaxing or resizing it with learned potentials"}, "ground_state": {"method": "r²SCAN+rVV10", "program": "dft", "energy_above_hull_meV_per_atom": 0}, "notes_on_the_results": {"notes": ["By their coarse meshes of k-points, the list's energies can be several meV off.", "The magnetic order is undecided, since the lowest states are too close to rank with confidence. One of them has a net moment of 2.9 μB per formula unit, and the values are for another. Spins are parallel out to 5.95 Å, and opposed in all of the La1–La4 pairs at 6.23 Å and in all at 6.44 Å.", "This is the lowest state found from 54 collinear starts. The list's distances and energies, per magnetic atom, are from rougher runs with fewer k-points, on the structure relaxed from parallel spins. With the two compared states relaxed and with the full k-points, this state lies 2.8 meV per magnetic atom below parallel spins. The list leaves out further states, from +3.6 up. The atoms that count as magnetic here are 3/5 of the La."]}}